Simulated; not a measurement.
{"subject": "Diffusion of the Al vacancy along the metastable form of the Σ5 (310)[001] symmetric tilt boundary of CuAl2 (θ phase)", "series": ["Vacancies, alone or with a guest, diffusing along the metastable form of the Σ5 (310)[001] symmetric tilt boundary of CuAl2 (θ phase), in which the moving element changes", "Diffusion of the Al vacancy along grain boundaries of CuAl2 (θ phase), in which the boundary changes"], "method": "Plane-wave PAW r²SCAN, at a cutoff of 450 eV, with no spin–orbit coupling, zero-point energy, tunnelling or entropy. The periodic cell has 168 sites and one defect, 9.6 Å from its images. Its size is fixed, as are the atoms at its second boundary, 13.4 Å away. The perfect crystal's cell has 96 sites, and meshes that are about as dense. A learned potential proposed the defect's forms and the hops between them, some of several atoms at once, within about 4.5 Å of the boundary. An optimiser of ours then relaxed on r²SCAN's forces the forms that might be lowest, and the forms and saddles of the lowest routes, aiming at 0.03 eV/Å, on 4 k-points and with a Gaussian smearing of 0.25 eV. Those runs had no spin. For some lesser hop it found only a path that stays under the route's top, and no saddle. Hops in which atoms pass from site to site in a ring round the cell, or that take an antisite about half its width from the rest of the defect, were left out. Each relaxed hop was traced from end to end, in steps that move no atom by more than about 1 Å, so a short one may have no points but its ends and its top. No frequencies were calculated. Each energy is a single point on 23 k-points, with a search for lower electronic states, extrapolated from a smearing of 0.15 eV. There the program solves a few k-points and interpolates to the rest, and the search's trials take a coarser mesh. The other methods are such single points on r²SCAN's deciding structures, on 23 k-points, scaled to their own volume of CuAl2: PBEsol (360 eV, lengths × 1.0011) and RPBE (360 eV, lengths × 1.0199). Lengths, charges and moments are r²SCAN's. A route is a chain of hops that carries the defect on without end, at least partly along the named direction, and its migration barrier is its highest point over that defect's lowest form. Either element could hop into the vacancy, making antisites near it (up to three in the search's starts), so the defect is any such group that lacks one Al atom, and it travels whole. Routes that need a second vacancy are left out. The clean boundary has the crystal's composition, and a strongly bound defect may mean that a real one doesn't. Each migration barrier counts from the lowest state in its own cell, so where the boundary binds the mover it can have a higher one than the crystal and still carry more.", "known_errors": "In random cases without a gap, a second search, twice as hard and on another potential, changed the easiest direction's value by 0.03 eV on average (2% of the mean value), and by over 0.1 eV in 4 of 32, and the other direction's by 0.02 eV on average (1% of the mean value), and by over 0.1 eV in 3 of 32. In tests, mostly of metals' grain boundaries, a new search in a cell of about twice the area changed the easiest direction's value by 0.15 eV on average (8% of the mean value), and by over 0.1 eV in 7 of 12, and the other direction's by 0.13 eV on average (6% of the mean value), and by over 0.1 eV in 3 of 11. One ordered boundary or interface at 0 K isn't a real one, which is more disordered and has many routes. ", "lab_check": "Too few measurements could be compared to pass or fail our migration barriers in conducting compounds. The mean error of r²SCAN was 1.56 eV for 3 loosely measured activation energies of guests in films of TiN (205% of their size, with all of ours too high). Such measurements disagree widely, and a film may have open gaps between its grains.", "clean_boundary": {"method": "r²SCAN", "crystal": "θ phase", "sigma": 5, "disorientation_deg": 36.87, "energy_J_m2": 0.562, "excess_volume_A": 0.13, "work_of_separation_J_m2": 2.14, "roomiest_hole_radius_A": 2.15, "roomiest_hole_radius_in_the_bulk_A": 1.85, "repeat_in_coincidence_cells": 1, "found_by": "A search of 3,098 trials on interatomic potentials, ranked by the learned PET-MAD, varied the grains' slide, the boundary's number of atoms and its repeat, at the crystal's composition. r²SCAN relaxed the lowest candidates, and this is the lowest of those that ended soundly, or the simplest that ties with it. "}, "doubts": ["Some of these results are doubtful; see the notes after them."], "in_the_perfect_crystal": [{"defect": "the Al vacancy", "searched": {"PET-MAD": {"starts": 163, "forms": 129, "paths": 31}, "r²SCAN": {"forms": 8, "paths": 2}}, "forms": [{"form": "A", "emptiest_Al_site_before_it_was_emptied": {"neighbours_A": {"Cu": [2.56, 2.56, 2.56, 2.56], "Al": [2.7, 2.85, 2.85, 3.07, 3.07, 3.07, 3.07, 3.19, 3.19, 3.19, 3.19]}, "next_atom_beyond_those_A": 4.24, "Voronoi_volume_A3": 15.6}, "nearest_atom_to_that_site_now_A": 2.59, "over_the_lowest_form_eV": {"r²SCAN": 0.0}}, {"form": "B", "antisites": ["Cu on Al, 2.6 Å from the empty site"], "element_of_the_empty_site": "Cu", "emptiest_Cu_site_before_it_was_emptied": {"neighbours_A": {"Cu": [2.4, 2.4], "Al": [2.56, 2.56, 2.56, 2.56, 2.56, 2.56, 2.56, 2.56]}, "next_atom_beyond_those_A": 4.24, "Voronoi_volume_A3": 12.1}, "nearest_atom_to_that_site_now_A": 2.32, "over_the_lowest_form_eV": {"r²SCAN": 0.28}}, {"form": "C", "antisites": ["Cu on Al, 4.2 Å from the empty site"], "element_of_the_empty_site": "Cu", "emptiest_Cu_site_before_it_was_emptied": {"neighbours_A": {"Cu": [2.4, 2.4], "Al": [2.56, 2.56, 2.56, 2.56, 2.56, 2.56, 2.56, 2.56]}, "next_atom_beyond_those_A": 4.24, "Voronoi_volume_A3": 12.1}, "nearest_atom_to_that_site_now_A": 2.32, "over_the_lowest_form_eV": {"r²SCAN": 0.32}}, {"form": "D", "antisites": ["Cu on Al, 4.2 Å from the empty site"], "element_of_the_empty_site": "Cu", "emptiest_Cu_site_before_it_was_emptied": {"neighbours_A": {"Cu": [2.4, 2.4], "Al": [2.56, 2.56, 2.56, 2.56, 2.56, 2.56, 2.56, 2.56]}, "next_atom_beyond_those_A": 4.24, "Voronoi_volume_A3": 12.1}, "nearest_atom_to_that_site_now_A": 2.34, "over_the_lowest_form_eV": {"r²SCAN": 0.35}}, {"form": "E", "antisites": ["Al on Cu, 2.6 Å from the empty site", "Cu on Al, 3.2 Å from the empty site"], "element_of_the_empty_site": "Al", "emptiest_Al_site_before_it_was_emptied": {"neighbours_A": {"Cu": [2.56, 2.56, 2.56, 2.56], "Al": [2.7, 2.85, 2.85, 3.07, 3.07, 3.07, 3.07, 3.19, 3.19, 3.19, 3.19]}, "next_atom_beyond_those_A": 4.24, "Voronoi_volume_A3": 15.6}, "nearest_atom_to_that_site_now_A": 2.21, "over_the_lowest_form_eV": {"r²SCAN": 0.8}}, {"form": "F", "antisites": ["Al on Cu, 2.6 Å from the empty site", "Cu on Al, 3.2 Å from the empty site"], "element_of_the_empty_site": "Al", "emptiest_Al_site_before_it_was_emptied": {"neighbours_A": {"Cu": [2.56, 2.56, 2.56, 2.56], "Al": [2.7, 2.85, 2.85, 3.07, 3.07, 3.07, 3.07, 3.19, 3.19, 3.19, 3.19]}, "next_atom_beyond_those_A": 4.24, "Voronoi_volume_A3": 15.6}, "nearest_atom_to_that_site_now_A": 2.32, "over_the_lowest_form_eV": {"r²SCAN": 0.86}}, {"form": "G", "antisites": ["Al on Cu, 2.4 Å from the empty site", "Cu on Al, 2.6 Å from the empty site", "Cu on Al, 2.6 Å from the empty site"], "element_of_the_empty_site": "Cu", "emptiest_Cu_site_before_it_was_emptied": {"neighbours_A": {"Cu": [2.4, 2.4], "Al": [2.56, 2.56, 2.56, 2.56, 2.56, 2.56, 2.56, 2.56]}, "next_atom_beyond_those_A": 4.24, "Voronoi_volume_A3": 12.1}, "nearest_atom_to_that_site_now_A": 1.82, "over_the_lowest_form_eV": {"r²SCAN": 0.96}}], "main_hops": [{"hop": 1, "between_forms": ["A", "A"], "atoms_that_move_A": [["Al", 2.63]], "Al_at_the_top": {"neighbours_A": {"Al": [2.8, 2.8, 2.8, 2.8, 2.93, 2.93], "Cu": [3.2, 3.2, 3.2, 3.21, 3.21, 3.21, 3.21, 3.21]}, "next_atom_beyond_those_A": 3.71, "Voronoi_volume_A3": 19.8, "Bader_charge_e": 0.47}, "top_over_its_two_ends_eV": {"r²SCAN": [0.51, 0.51]}, "top_over_the_lowest_form_eV": {"r²SCAN": 0.51}}, {"hop": 2, "between_forms": ["A", "A"], "atoms_that_move_A": [["Al", 2.64]], "Al_at_the_top": {"neighbours_A": {"Cu": [2.33, 2.33]}, "next_atom_beyond_those_A": 2.78, "Voronoi_volume_A3": 19.0, "Bader_charge_e": 1.24}, "top_over_its_two_ends_eV": {"r²SCAN": [0.56, 0.56]}, "top_over_the_lowest_form_eV": {"r²SCAN": 0.56}}], "lowest_route_in_any_direction": {"hops_in_a_repeat": 2, "repeat_A": 4.87, "highest_hop": 2, "migration_barrier_eV": {"r²SCAN": 0.56, "PBEsol": 0.52, "RPBE": 0.51}}}], "at_the_boundary": [{"defect": "the Al vacancy", "searched": {"PET-MAD": {"starts": 801, "forms": 277, "paths": 942}, "r²SCAN": {"forms": 18, "paths": 11, "further_tops_looked_at": 11}}, "forms": [{"form": "A", "emptiest_Al_site_before_it_was_emptied": {"height_A": 0.1, "neighbours_A": {"Cu": [2.38, 2.38, 2.42, 2.42], "Al": [2.69, 2.74, 2.74, 2.76, 2.76, 2.77, 2.81, 3.05]}, "next_atom_beyond_those_A": 3.67, "Voronoi_volume_A3": 13.1}, "nearest_atom_to_that_site_now_A": 2.27, "over_the_lowest_form_eV": {"r²SCAN": 0.0}}, {"form": "B", "antisites": ["Al on Cu, 4.1 Å from the empty site"], "atoms_between_sites": ["Cu"], "element_of_the_empty_site": "Al", "emptiest_Al_site_before_it_was_emptied": {"height_A": 0.1, "neighbours_A": {"Cu": [2.38, 2.38, 2.42, 2.42], "Al": [2.69, 2.74, 2.74, 2.76, 2.76, 2.77, 2.81, 3.05]}, "next_atom_beyond_those_A": 3.67, "Voronoi_volume_A3": 13.1}, "nearest_atom_to_that_site_now_A": 2.24, "host_atoms_well_off_their_sites": 1, "over_the_lowest_form_eV": {"r²SCAN": 0.1}}, {"form": "C", "antisites": ["Al on Cu, 4.1 Å from the empty site"], "atoms_between_sites": ["Cu"], "element_of_the_empty_site": "Al", "emptiest_Al_site_before_it_was_emptied": {"height_A": 0.1, "neighbours_A": {"Cu": [2.38, 2.38, 2.42, 2.42], "Al": [2.69, 2.74, 2.74, 2.76, 2.76, 2.77, 2.81, 3.05]}, "next_atom_beyond_those_A": 3.67, "Voronoi_volume_A3": 13.1}, "nearest_atom_to_that_site_now_A": 2.28, "host_atoms_well_off_their_sites": 1, "over_the_lowest_form_eV": {"r²SCAN": 0.11}}, {"form": "D", "antisites": ["Al on Cu, 2.6 Å from the empty site"], "atoms_between_sites": ["Cu"], "element_of_the_empty_site": "Al", "emptiest_Al_site_before_it_was_emptied": {"height_A": 1.25, "neighbours_A": {"Al": [2.58, 2.68, 2.76, 2.76, 2.97, 2.97, 2.99, 2.99, 3.08, 3.15], "Cu": [2.63, 2.63, 2.63, 2.63]}, "next_atom_beyond_those_A": 3.98, "Voronoi_volume_A3": 14.7}, "nearest_atom_to_that_site_now_A": 2.35, "host_atoms_well_off_their_sites": 1, "over_the_lowest_form_eV": {"r²SCAN": 0.14}}, {"form": "E", "emptiest_Al_site_before_it_was_emptied": {"height_A": 2.58, "neighbours_A": {"Cu": [2.61, 2.61, 2.73, 2.73], "Al": [2.65, 2.69, 2.97, 2.97, 3.0, 3.0, 3.01, 3.01, 3.05, 3.09]}, "next_atom_beyond_those_A": 3.89, "Voronoi_volume_A3": 15.6}, "nearest_atom_to_that_site_now_A": 1.86, "host_atoms_well_off_their_sites": 1, "over_the_lowest_form_eV": {"r²SCAN": 0.16}}, {"form": "F", "emptiest_Al_site_before_it_was_emptied": {"height_A": 1.25, "neighbours_A": {"Al": [2.58, 2.68, 2.76, 2.76, 2.97, 2.97, 2.99, 2.99, 3.08, 3.15], "Cu": [2.63, 2.63, 2.63, 2.63]}, "next_atom_beyond_those_A": 3.98, "Voronoi_volume_A3": 14.7}, "nearest_atom_to_that_site_now_A": 2.39, "over_the_lowest_form_eV": {"r²SCAN": 0.2}}, {"form": "G", "emptiest_Al_site_before_it_was_emptied": {"height_A": 1.34, "neighbours_A": {"Cu": [2.54, 2.54], "Al": [2.59, 2.7, 2.73, 2.73, 2.93, 2.93, 3.04]}, "next_atom_beyond_those_A": 3.28, "Voronoi_volume_A3": 17.2}, "nearest_atom_to_that_site_now_A": 2.43, "over_the_lowest_form_eV": {"r²SCAN": 0.22}}, {"form": "H", "antisites": ["Al on Cu, 2.4 Å from the empty site", "Cu on Al, 4.2 Å from the empty site"], "element_of_the_empty_site": "Al", "emptiest_Al_site_before_it_was_emptied": {"height_A": 0.1, "neighbours_A": {"Cu": [2.38, 2.38, 2.42, 2.42], "Al": [2.69, 2.74, 2.74, 2.76, 2.76, 2.77, 2.81, 3.05]}, "next_atom_beyond_those_A": 3.67, "Voronoi_volume_A3": 13.1}, "nearest_atom_to_that_site_now_A": 2.3, "over_the_lowest_form_eV": {"r²SCAN": 0.38}}, {"form": "I", "antisites": ["Al on Cu, 2.7 Å from the empty site", "Cu on Al, 3.0 Å from the empty site"], "atoms_between_sites": ["Al"], "element_of_the_empty_site": "Al", "emptiest_Al_site_before_it_was_emptied": {"height_A": 2.58, "neighbours_A": {"Cu": [2.61, 2.61, 2.73, 2.73], "Al": [2.65, 2.69, 2.97, 2.97, 3.0, 3.0, 3.01, 3.01, 3.05, 3.09]}, "next_atom_beyond_those_A": 3.89, "Voronoi_volume_A3": 15.6}, "nearest_atom_to_that_site_now_A": 1.89, "host_atoms_well_off_their_sites": 1, "over_the_lowest_form_eV": {"r²SCAN": 0.43}}, {"form": "J", "antisites": ["Cu on Al, 2.7 Å from the empty site"], "element_of_the_empty_site": "Cu", "emptiest_Cu_site_before_it_was_emptied": {"height_A": 0.79, "neighbours_A": {"Cu": [2.35, 2.45], "Al": [2.42, 2.5, 2.56, 2.6, 2.63, 2.65, 2.73, 2.79]}, "next_atom_beyond_those_A": 3.93, "Voronoi_volume_A3": 13.3}, "nearest_atom_to_that_site_now_A": 2.12, "over_the_lowest_form_eV": {"r²SCAN": 0.7}}, {"form": "K", "antisites": ["Cu on Al, 2.7 Å from the empty site"], "element_of_the_empty_site": "Cu", "emptiest_Cu_site_before_it_was_emptied": {"height_A": 0.79, "neighbours_A": {"Cu": [2.35, 2.45], "Al": [2.42, 2.5, 2.56, 2.6, 2.63, 2.65, 2.73, 2.79]}, "next_atom_beyond_those_A": 3.93, "Voronoi_volume_A3": 13.3}, "nearest_atom_to_that_site_now_A": 2.19, "over_the_lowest_form_eV": {"r²SCAN": 0.75}}, {"form": "L", "antisites": ["Cu on Al, 3.0 Å from the empty site"], "atoms_between_sites": ["Al"], "element_of_the_empty_site": "Al", "emptiest_Al_site_before_it_was_emptied": {"height_A": 2.48, "neighbours_A": {"Cu": [2.5, 2.5, 2.5, 2.5], "Al": [2.59, 2.79, 2.79, 3.05, 3.07, 3.07, 3.07, 3.22]}, "next_atom_beyond_those_A": 3.95, "Voronoi_volume_A3": 15.5}, "nearest_atom_to_that_site_now_A": 1.68, "host_atoms_well_off_their_sites": 1, "over_the_lowest_form_eV": {"r²SCAN": 0.79}}], "main_hops": [{"hop": 1, "between_forms": ["F", "A"], "atoms_that_move_A": [["Al", 2.56]], "Al_at_the_top": {"height_A": 0.48, "neighbours_A": {"Cu": [2.49, 2.53, 2.57, 3.04], "Al": [2.63, 2.63, 2.85, 3.03, 3.12]}, "next_atom_beyond_those_A": 3.19, "Voronoi_volume_A3": 17.1}, "top_over_its_two_ends_eV": {"r²SCAN": [0.41, 0.61]}, "top_over_the_lowest_form_eV": {"r²SCAN": 0.61}}, {"hop": 2, "between_forms": ["A", "F"], "atoms_that_move_A": [["Al", 2.55]], "Al_at_the_top": {"height_A": 0.44, "neighbours_A": {"Cu": [2.48, 2.51, 2.59, 2.97], "Al": [2.62, 2.62, 2.85, 3.08]}, "next_atom_beyond_those_A": 3.17, "Voronoi_volume_A3": 17.1}, "top_over_its_two_ends_eV": {"r²SCAN": [0.62, 0.42]}, "top_over_the_lowest_form_eV": {"r²SCAN": 0.62}}, {"hop": 3, "between_forms": ["K", "J"], "atoms_that_move_A": [["Cu", 0.86]], "Cu_at_the_top": {"height_A": 2.54, "neighbours_A": {"Al": [2.48, 2.54, 2.7, 2.75, 2.8, 2.84, 3.06, 3.14, 3.22, 3.25], "Cu": [2.62, 2.81, 2.86]}, "next_atom_beyond_those_A": 3.92, "Voronoi_volume_A3": 15.5}, "top": "Its higher end, as no barrier was found between the two.", "top_over_its_two_ends_eV": {"r²SCAN": [0.0, 0.05]}, "top_over_the_lowest_form_eV": {"r²SCAN": 0.75}}, {"hop": 4, "between_forms": ["J", "L"], "atoms_that_move_A": [["Al", 1.58]], "Al_at_the_top": {"height_A": 1.9, "neighbours_A": {"Cu": [2.39, 2.84, 2.84, 2.97], "Al": [2.58, 2.68, 3.06]}, "next_atom_beyond_those_A": 3.2, "Voronoi_volume_A3": 18.1}, "top_over_its_two_ends_eV": {"r²SCAN": [0.18, 0.1]}, "top_over_the_lowest_form_eV": {"r²SCAN": 0.89}}, {"hop": 5, "between_forms": ["K", "E"], "atoms_that_move_A": [["Cu", 2.51], ["Al", 0.93]], "Cu_at_the_top": {"height_A": 1.97, "neighbours_A": {"Al": [2.32, 2.34, 2.52, 2.61, 2.64, 2.87], "Cu": [2.66, 2.72]}, "next_atom_beyond_those_A": 2.92, "Voronoi_volume_A3": 14.8}, "top_over_its_two_ends_eV": {"r²SCAN": [0.18, 0.78]}, "top_over_the_lowest_form_eV": {"r²SCAN": 0.93}}, {"hop": 6, "between_forms": ["L", "H"], "atoms_that_move_A": [["Cu", 2.58], ["Al", 2.13], ["Al", 0.85]], "Cu_at_the_top": {"height_A": 2.74, "neighbours_A": {"Al": [2.4, 2.49, 2.51, 2.52, 2.61], "Cu": [2.47]}, "next_atom_beyond_those_A": 3.19, "Voronoi_volume_A3": 16.2}, "top_over_its_two_ends_eV": {"r²SCAN": [0.21, 0.62]}, "top_over_the_lowest_form_eV": {"r²SCAN": 1.0}}], "lowest_route_along_[001]": {"hops_in_a_repeat": 2, "repeat_A": {"[001]": 4.8, "[1-30]": 0.0}, "highest_hop": 2, "migration_barrier_eV": {"r²SCAN": 0.62, "PBEsol": 0.49, "RPBE": 0.48}}, "lowest_route_along_[1-30]": {"highest_hop": 6, "migration_barrier_eV": {"r²SCAN": 1.0, "PBEsol": 1.0, "RPBE": 0.79}}}], "result": {"in the perfect crystal": {"migration_barrier_eV": {"r²SCAN": 0.56, "PBEsol": 0.52, "RPBE": 0.51}}, "along [001]": {"migration_barrier_eV": {"r²SCAN": 0.62, "PBEsol": 0.49, "RPBE": 0.48}}, "along [1-30]": {"migration_barrier_eV": {"r²SCAN": 1.0, "PBEsol": 1.0, "RPBE": 0.79}}, "segregation_energy_eV_negative_if_bound": {"r²SCAN": -0.94, "PBEsol": -1.09, "RPBE": -0.93}, "easiest_top_over_the_lowest_state_in_the_perfect_crystal_eV": {"r²SCAN": -0.32, "PBEsol": -0.6, "RPBE": -0.45}, "easiest_direction_less_the_perfect_crystal_eV": {"r²SCAN": 0.07, "PBEsol": -0.03, "RPBE": -0.04}, "agreement": "In r²SCAN the migration barrier is higher along the boundary. In PBEsol and RPBE the difference is within 0.05 eV of zero. They span 0.11 eV, or 157% of the largest.", "with_the_segregation_energy_counted": {"about": "That difference plus the segregation energy is the change in the activation energy of the flux that this defect carries, while it's dilute and in equilibrium with the perfect crystal. A strongly bound one soon fills its sites, and then gains less. Another defect may carry more.", "easiest_direction_less_the_perfect_crystal_eV": {"r²SCAN": -0.87, "PBEsol": -1.12, "RPBE": -0.97}, "agreement": "The methods agree on the sign. In r²SCAN, PBEsol and RPBE that flux has a lower activation energy along the boundary. They span 0.25 eV, or 22% of the largest."}, "log10_rates": {"about": "The common logarithm of (kT/h) exp(−E/kT), per second, with that migration barrier as E. The prefactor is assumed, and entropies and correlation are left out, so it may be off by a few powers of ten. It's for a defect that is already there.", "at_100_C": {"easiest direction": {"r²SCAN": 4.5, "PBEsol": 6.3, "RPBE": 6.4, "spread": 1.9}, "perfect crystal": {"r²SCAN": 5.3, "PBEsol": 5.9, "RPBE": 6.0, "spread": 0.7}}, "at_400_C": {"easiest direction": {"r²SCAN": 8.5, "PBEsol": 9.5, "RPBE": 9.6, "spread": 1.1}, "perfect crystal": {"r²SCAN": 9.0, "PBEsol": 9.3, "RPBE": 9.3, "spread": 0.3}}}}, "structures": {"of": "the Al vacancy, at the boundary, relaxed in r²SCAN", "cell_A": [[9.5995, 0.0, 0.0], [-2.3999, 9.4891, 0.0], [0.0, 0.0, 26.8257]], "boundary_at_z_A": 13.41, "symbols": "Cu Cu Cu Cu Cu Cu Cu Cu Al Al Al Al Al Al Al Al Al Al Al Al Al Al Al Al Cu Cu Cu Cu Cu Cu Cu Cu Cu Cu Cu Cu Cu Cu Cu Cu Cu Cu Cu Cu Cu Cu Cu Cu Cu Cu Cu Cu Cu Cu Cu Cu Cu Cu Cu Cu Cu Cu Cu Cu Cu Cu Cu Cu Cu Cu Cu Cu Al Al Al Al Al Al Al Al Al Al Al Al Al Al Al Al Al Al Al Al Al Al Al Al Al Al Al Al Al Al Al Al Al Al Al Al Al Al Al Al Al Al Al Al Al Al Al Al Al Al Al Al Al Al Al Al Al Al Al Al Al Al Al Al Al Al Al Al Al Al Al Al Al Al Al Al Al Al Al Al Al Al Al Al Al Al Al Al Al Al Al Al Al Al Al", "lowest_form_A": [[2.38, 4.55, 1.33], [4.82, 4.55, 1.33], [4.82, 1.04, 26.03], [2.38, 1.04, 26.03], [7.18, 4.55, 1.33], [9.62, 4.55, 1.33], [9.62, 1.04, 26.03], [7.18, 1.04, 26.03], [3.6, 2.92, 0.1], [3.6, 8.61, 0.6], [1.2, 2.2, 1.25], [6.0, 6.79, 1.36], [3.6, 0.44, 1.42], [6.0, 6.83, 25.49], [1.2, 3.56, 25.77], [3.6, 5.93, 26.42], [8.4, 2.92, 0.1], [8.4, 8.61, 0.6], [6.0, 2.2, 1.25], [10.8, 6.79, 1.36], [8.4, 0.44, 1.42], [10.8, 6.83, 25.49], [6.0, 3.56, 25.77], [8.4, 5.93, 26.42], [4.8, 8.31, 2.98], [2.4, 8.31, 2.98], [4.79, 2.58, 5.07], [2.4, 2.58, 5.06], [4.79, 6.4, 6.92], [2.39, 6.4, 6.92], [2.4, 0.69, 8.78], [4.78, 0.68, 8.8], [2.39, 4.45, 10.74], [4.78, 4.44, 10.74], [2.38, 8.33, 12.66], [4.8, 8.32, 12.66], [4.78, 5.02, 14.69], [2.39, 5.03, 14.69], [2.4, 1.19, 16.36], [4.79, 1.2, 16.36], [2.4, 6.91, 18.45], [4.79, 6.91, 18.45], [2.4, 3.1, 20.3], [4.8, 3.1, 20.29], [4.8, 8.8, 22.17], [2.41, 8.8, 22.17], [4.8, 5.03, 24.16], [2.41, 5.03, 24.16], [9.6, 8.31, 2.98], [7.2, 8.31, 2.98], [9.59, 2.58, 5.07], [7.2, 2.58, 5.07], [9.59, 6.39, 6.92], [7.19, 6.39, 6.91], [7.19, 0.68, 8.81], [9.58, 0.69, 8.78], [7.19, 4.46, 10.77], [9.58, 4.47, 10.77], [7.16, 8.46, 12.63], [9.62, 8.46, 12.63], [9.62, 4.95, 14.74], [7.16, 4.95, 14.74], [7.19, 1.18, 16.37], [9.59, 1.18, 16.36], [7.2, 6.91, 18.45], [9.59, 6.91, 18.45], [7.2, 3.1, 20.3], [9.6, 3.1, 20.3], [9.6, 8.8, 22.17], [7.21, 8.8, 22.17], [9.6, 5.03, 24.16], [7.21, 5.03, 24.16], [3.6, 2.86, 2.88], [3.6, 6.09, 2.9], [1.2, 0.97, 3.53], [1.2, 4.25, 3.56], [5.99, 6.71, 4.65], [3.6, 0.31, 4.73], [3.6, 8.02, 5.29], [3.6, 4.83, 5.31], [1.19, 0.92, 6.56], [1.19, 4.16, 6.67], [5.97, 8.62, 7.16], [3.59, 2.34, 7.29], [3.58, 7.91, 8.59], [3.59, 4.76, 8.5], [1.19, 2.94, 9.06], [5.98, 6.1, 9.17], [5.98, 8.51, 10.38], [3.58, 2.17, 10.49], [3.59, 6.73, 11.05], [1.18, 0.34, 10.94], [1.19, 2.66, 12.08], [5.9, 5.85, 12.44], [3.58, 3.7, 12.97], [3.61, 0.91, 13.96], [5.91, 7.28, 14.64], [1.2, 2.74, 14.77], [3.58, 9.04, 14.79], [3.59, 6.64, 16.23], [3.59, 3.44, 16.25], [5.99, 8.52, 16.92], [5.97, 5.24, 16.93], [1.2, 2.78, 18.03], [3.59, 9.17, 18.1], [3.6, 1.48, 18.67], [3.6, 4.66, 18.68], [6.0, 8.57, 19.95], [6.0, 5.33, 20.06], [1.2, 0.87, 20.53], [3.6, 7.14, 20.68], [3.6, 1.52, 21.87], [3.6, 4.73, 21.9], [6.0, 6.54, 22.46], [1.2, 3.38, 22.56], [1.2, 0.95, 23.76], [3.6, 7.3, 23.86], [3.6, 2.71, 24.24], [6.0, 9.15, 24.34], [8.4, 2.86, 2.88], [8.4, 6.09, 2.9], [6.0, 0.97, 3.53], [6.0, 4.25, 3.56], [10.8, 6.71, 4.65], [8.4, 0.31, 4.73], [8.4, 8.02, 5.29], [8.4, 4.83, 5.31], [5.99, 0.92, 6.57], [5.99, 4.16, 6.68], [10.81, 8.62, 7.16], [8.38, 2.34, 7.29], [8.39, 7.98, 8.49], [8.39, 4.76, 8.51], [5.99, 2.93, 9.07], [10.79, 6.1, 9.17], [10.79, 8.52, 10.38], [8.39, 2.19, 10.47], [8.39, 6.76, 10.86], [5.99, 0.28, 11.0], [5.97, 2.64, 12.08], [10.88, 5.86, 12.44], [8.38, 3.58, 13.01], [8.39, 6.56, 13.49], [8.38, 0.86, 14.0], [10.86, 7.29, 14.64], [5.98, 2.73, 14.77], [8.4, 9.06, 14.82], [8.39, 6.64, 16.26], [8.39, 3.4, 16.29], [10.79, 8.53, 16.92], [10.8, 5.24, 16.93], [6.0, 2.78, 18.03], [8.39, 9.18, 18.11], [8.4, 1.48, 18.68], [8.4, 4.66, 18.69], [10.8, 8.58, 19.94], [10.8, 5.33, 20.06], [6.0, 0.86, 20.53], [8.4, 7.14, 20.67], [8.4, 1.51, 21.88], [8.4, 4.73, 21.9], [10.8, 6.54, 22.46], [6.0, 3.38, 22.56], [6.0, 0.95, 23.76], [8.4, 7.3, 23.86], [8.4, 2.71, 24.24], [10.8, 9.15, 24.34]], "top_of_the_easiest_route_A": [[2.38, 4.55, 1.33], [4.82, 4.55, 1.33], [4.82, 1.04, 26.03], [2.38, 1.04, 26.03], [7.18, 4.55, 1.33], [9.62, 4.55, 1.33], [9.62, 1.04, 26.03], [7.18, 1.04, 26.03], [3.6, 2.92, 0.1], [3.6, 8.61, 0.6], [1.2, 2.2, 1.25], [6.0, 6.79, 1.36], [3.6, 0.44, 1.42], [6.0, 6.83, 25.49], [1.2, 3.56, 25.77], [3.6, 5.93, 26.42], [8.4, 2.92, 0.1], [8.4, 8.61, 0.6], [6.0, 2.2, 1.25], [10.8, 6.79, 1.36], [8.4, 0.44, 1.42], [10.8, 6.83, 25.49], [6.0, 3.56, 25.77], [8.4, 5.93, 26.42], [4.8, 8.29, 2.98], [2.4, 8.29, 2.99], [4.79, 2.56, 5.05], [2.4, 2.55, 5.06], [4.79, 6.32, 6.94], [2.39, 6.33, 6.96], [2.41, 0.62, 8.76], [4.79, 0.61, 8.73], [2.37, 4.3, 10.75], [4.75, 4.32, 10.81], [2.36, 9.6, 12.58], [4.63, 8.32, 12.66], [4.75, 5.16, 14.68], [2.34, 5.16, 14.73], [2.35, 1.26, 16.45], [4.74, 1.31, 16.45], [2.36, 7.0, 18.39], [4.75, 6.99, 18.43], [2.38, 3.17, 20.31], [4.78, 3.16, 20.31], [4.78, 8.82, 22.17], [2.4, 8.83, 22.17], [4.79, 5.05, 24.17], [2.4, 5.05, 24.16], [9.6, 8.29, 2.98], [7.2, 8.29, 2.98], [9.6, 2.55, 5.06], [7.2, 2.55, 5.05], [9.59, 6.33, 6.94], [7.19, 6.32, 6.94], [7.22, 0.61, 8.68], [9.59, 0.61, 8.73], [7.15, 4.35, 10.8], [9.54, 4.32, 10.72], [7.11, 8.48, 12.64], [9.68, 8.74, 12.7], [9.54, 4.96, 14.79], [7.13, 5.09, 14.7], [7.15, 1.31, 16.43], [9.55, 1.28, 16.42], [7.16, 6.98, 18.45], [9.57, 7.01, 18.41], [7.18, 3.16, 20.32], [9.58, 3.16, 20.32], [9.59, 8.83, 22.17], [7.2, 8.83, 22.18], [9.59, 5.05, 24.17], [7.2, 5.05, 24.17], [3.59, 2.85, 2.87], [3.6, 6.07, 2.91], [1.2, 0.95, 3.51], [1.2, 4.24, 3.56], [6.0, 6.68, 4.66], [3.6, 0.29, 4.72], [3.6, 7.96, 5.3], [3.59, 4.8, 5.32], [1.21, 0.87, 6.54], [1.19, 4.11, 6.68], [6.0, 8.54, 7.11], [3.6, 2.28, 7.27], [3.6, 7.82, 8.62], [3.57, 4.68, 8.53], [1.2, 2.83, 9.06], [5.96, 5.98, 9.21], [6.02, 8.38, 10.36], [3.58, 1.94, 10.64], [3.47, 6.63, 11.16], [1.14, 0.27, 10.88], [1.15, 2.54, 12.15], [5.94, 5.9, 12.42], [3.55, 3.8, 13.0], [3.42, 1.25, 14.19], [5.91, 7.4, 14.63], [1.16, 2.84, 14.83], [3.62, 9.35, 14.82], [3.55, 6.81, 16.18], [3.54, 3.54, 16.25], [5.95, 8.62, 16.92], [5.93, 5.34, 16.92], [1.17, 2.87, 18.07], [3.52, 9.26, 18.11], [3.57, 1.55, 18.71], [3.57, 4.74, 18.69], [5.98, 8.63, 19.95], [5.96, 5.4, 20.05], [1.19, 0.93, 20.56], [3.57, 7.2, 20.65], [3.59, 1.56, 21.88], [3.59, 4.79, 21.9], [6.0, 6.58, 22.47], [1.19, 3.41, 22.57], [1.2, 0.98, 23.76], [3.6, 7.32, 23.86], [3.6, 2.73, 24.24], [5.99, 9.16, 24.34], [8.4, 2.85, 2.87], [8.4, 6.07, 2.91], [6.0, 0.94, 3.51], [6.0, 4.24, 3.56], [10.8, 6.68, 4.67], [8.4, 0.29, 4.71], [8.4, 7.96, 5.3], [8.4, 4.8, 5.31], [5.98, 0.87, 6.51], [5.99, 4.09, 6.7], [10.8, 8.56, 7.14], [8.4, 2.3, 7.27], [8.39, 7.88, 8.54], [8.36, 4.69, 8.52], [5.94, 2.84, 9.1], [10.78, 6.05, 9.24], [10.81, 8.5, 10.42], [8.38, 2.07, 10.49], [8.41, 6.68, 10.94], [6.16, 0.23, 10.76], [5.93, 2.48, 12.18], [10.72, 5.42, 12.56], [8.32, 3.65, 12.99], [8.56, 6.78, 13.62], [8.4, 0.97, 14.0], [11.64, 7.5, 13.85], [5.94, 2.87, 14.84], [8.34, 9.16, 14.88], [8.34, 6.7, 16.29], [8.31, 3.51, 16.34], [10.77, 8.5, 16.63], [10.77, 5.3, 16.94], [5.96, 2.9, 18.06], [8.38, 9.24, 18.13], [8.36, 1.55, 18.71], [8.37, 4.75, 18.73], [10.78, 8.63, 19.94], [10.78, 5.41, 20.03], [5.99, 0.92, 20.55], [8.38, 7.2, 20.66], [8.39, 1.56, 21.88], [8.39, 4.78, 21.91], [10.79, 6.58, 22.45], [5.99, 3.41, 22.57], [6.0, 0.98, 23.76], [8.4, 7.32, 23.86], [8.4, 2.73, 24.25], [10.8, 9.16, 24.34]]}, "notes_on_the_results": {"doubts": ["For the Al vacancy, at the boundary: the host can rebuild around it into a structure that is 0.39 eV lower in r²SCAN, at the relaxations' settings. That was set aside, so its forms here are only metastable, and a route through rebuilt ones might have a lower top."]}, "run_times": ["search for forms and paths on the learned potential PET-MAD (167 atoms): 11,686 s on 16 vCPUs (AMD EPYC).", "r²SCAN relaxations of forms, paths and saddles in the DFT code, 42 runs (95 to 167 atoms): 97 to 4,417 s each on 8 vCPUs (AMD EPYC, Intel Xeon).", "search for forms and paths on the learned potential PET-MAD, 10 runs (95 to 167 atoms): 3 to 1,083 s each on 8 vCPUs (AMD EPYC).", "r²SCAN single point, with a search for lower electronic states, in the DFT code, 17 runs (167 atoms): 493 to 2,600 s each on 16 vCPUs (AMD EPYC, Intel Xeon).", "PBEsol stresses of the perfect crystal, for its lattice, in the DFT code (6 atoms): 51 s on 16 vCPUs (AMD EPYC).", "PBEsol single point, with a search for lower electronic states, in the DFT code, 4 runs (167 atoms): 205 to 694 s each on 16 vCPUs (AMD EPYC, Intel Xeon).", "RPBE stresses of the perfect crystal, for its lattice, in the DFT code (6 atoms): 49 s on 16 vCPUs (AMD EPYC).", "RPBE single point, with a search for lower electronic states, in the DFT code, 4 runs (167 atoms): 206 to 605 s each on 16 vCPUs (AMD EPYC, Intel Xeon).", "r²SCAN single point, with a search for lower electronic states, in the DFT code (168 atoms): 32 s on one H200.", "PBEsol single point, with a search for lower electronic states, in the DFT code (168 atoms): 24 s on one H200.", "RPBE single point, with a search for lower electronic states, in the DFT code (168 atoms): 20 s on one H200.", "r²SCAN single point, with a search for lower electronic states, in the DFT code, 10 runs (95 to 96 atoms): 247 to 417 s each on 8 vCPUs (AMD EPYC).", "PBEsol single point, with a search for lower electronic states, in the DFT code, 4 runs (95 to 96 atoms): 120 to 219 s each on 8 vCPUs (AMD EPYC).", "RPBE single point, with a search for lower electronic states, in the DFT code, 4 runs (95 to 96 atoms): 129 to 164 s each on 8 vCPUs (AMD EPYC)."]}